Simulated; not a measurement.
{"formula": "Fr3LiF4", "space_group": "C2/m", "property": "Bader charges", "method": {"name": "r²SCAN, with Bader's analysis of the density", "program": "our DFT code", "known_error": "In our tests on over 100 crystals, our DFT code's and VASP's mean charges of an element differed by 0.01 e in the median, and by about 0.3 e at most, in perchlorates, where our DFT code's match a calculation with all the electrons."}, "notes": ["A Bader charge is not an oxidation state: in a salt it's usually smaller, and in an alloy it also counts how the atoms share the space.", "Our own script averages the atoms' charges, and gives any maximum of the density on a bond between two like atoms of a non-metal or metalloid to those atoms.", "The values leave out spin–orbit coupling.", "The remaining notes are on the crystal's structure and ground state.", "Nearly all the compounds of Fr from which the hull is built are copies of like elements' compounds, so a missing competing phase is likelier than usual.", "The gap of a halide in r²SCAN is typically 25 to 35% too narrow, by our tests.", "With spin–orbit coupling a gap in r²SCAN is usually too narrow, so it needn't be nearer the real one than the gap without."], "structure": {"cell": {"a": 13.965, "b": 6.169, "c": 9.134, "beta": 104.11}, "sites": [["Fr", "4i", 0.0728, 0, 0.7324], ["Fr", "4i", 0.1916, 0, 0.1484], ["Fr", "4i", 0.3678, 0, 0.6003], ["Li", "4i", 0.421, 0, 0.0397], ["F", "4g", 0, 0.272, 0], ["F", "4i", 0.1447, 0, 0.4528], ["F", "4i", 0.2986, 0, 0.8968], ["F", "4i", 0.413, 0, 0.2449]], "relaxed_in": "r²SCAN", "starting_structure": "a guess, made by putting other elements into another crystal's structure, with its cell estimated from like compounds, by learned potentials and a fit to DFT's volumes"}, "values": {"mean_charges_e": {"Fr": 0.91, "Li": 0.9, "F": -0.91}, "mean_basin_volumes_Å3": {"Fr": 38.8, "Li": 3.0, "F": 17.9}}, "ground_state": {"method": "r²SCAN", "program": "our DFT code", "energy_above_hull_meV_per_atom": 15, "magnetic_order": "none"}, "run_times": {"this_property": ["Our DFT code, r²SCAN single point with Bader charges (16 atoms, 108 k-points): 28 s on 16 vCPUs (Intel Xeon)."]}}